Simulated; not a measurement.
{"material": "Fm-3m YSb(100) on Fm-3m MgO(100)", "family": "metals on semiconductors and insulators", "design": {"substrate": "MgO", "film": "YSb", "fit": 1}, "method": "One abrupt interface between two stoichiometric slabs in vacuum, at 0 K, with the film strained to the substrate. Indices are on the axes of each space group's standard setting. Each crystal was relaxed beforehand in r²SCAN+rVV10 in VASP. The learned potential PET-MAD ranked its faces and endings, and with D3 chose the arrangement, and but for magnetic metals and some other magnets set the film's thinning and inner displacements and each slab's far face, which DFT holds as they are. r²SCAN+rVV10 in our DFT code (PAW, 480 eV, dipole correction) relaxed up to 6 Å on each side of the interface, and the same atoms of each slab alone, for up to three pairs of endings. The values are those of the pair with the highest work of separation less the cost of its two cuts, which is the potential's less what the bare slabs gain in DFT. Band edges are those of the unstrained bulk crystals in HSE06, plus any spin–orbit shift from r²SCAN in VASP, lined up by the atoms' potentials in each slab's middle, and followed to the interface along any field there.", "check_against_measurements": {"summary": "The barriers were compared with published measurements on 249 pairs, whatever face was measured and with a pair's two barriers related by its measured gap, and were 0.45 eV off for electrons and 0.53 for holes (root mean square), with the largest misses on wide gaps. Their differences between two substrates under one metal beat predicting none, though for electrons only narrowly without the gaps of over 5 eV, but those between two metals on one substrate didn't: they were 0.44 eV off against 0.38, though 70% of those measured at 0.2 eV or more had the right sign. The works were compared with those of 62 pairs, mostly from liquid drops on ceramics or glass and then raised by 28% (the median by which the solid metals' calculated surface energies exceed their liquids' measured surface tensions), and were 0.76 J/m² too high on average, most of all on nitrides, SiC and diamond, and their differences were worse than predicting none (1.04 against 0.54 J/m²). The dipole is unchecked. Where two metals' barriers were calculated to differ by 0.65 eV or more, the measured difference was typically a third of that, so a ranking of metals is the calculation's, and may not hold in real contacts. The 25 electron barriers that were calculated at 0.6 eV or less, with 1.5 eV or more for holes, were 0.5 eV too low on average. About a fifth of the library was added after this comparison: most of its magnets, ordered alloys and semimetals, every crystal of over 24 atoms, and those with Pr, Nd or a noble gas. Eleven electron barriers with those metals, seven of them Cr's, were then 0.77 eV off, or 0.43 without Cr on BN, which was 2.2 eV too low. Three more were stopped unfinished.", "properties": {"electron barrier": {"bar": "missed, with an error in a change of substrate of 0.63 eV, against a bar of 0.40 and 1.31 for predicting no change", "least_change_taken_as_resolved": "0.65 eV"}, "hole barrier": {"bar": "missed, with an error in a change of substrate of 0.80 eV, against a bar of 0.40 and 1.71 for predicting no change", "least_change_taken_as_resolved": "0.8 eV"}}, "failed": {"a barrier's change between two metals on one substrate": "an error of 0.44 eV, against a bar of 0.40 and 0.38 for predicting no change", "work of separation": "an error in a change of 1.04 J/m², against a bar of 0.45 and 0.54 for predicting no change"}}, "known_limit": "Against measurements of liquid metals on crystals with a gap, this method's works of separation did worse than predicting no change. They are those of ideal, clean faces, and can be many times the measured ones, above all on diamond, SiC and nitrides. Our DFT code often warns that a k-mesh, which is shifted off Γ, lacks the crystal's symmetry. For 107 bulk crystals with that warning, the HSE06 gaps were within 0.1 eV of VASP's. Its effect on the slabs is untested.", "warnings": ["Nothing tests how far the two crystals would react in time, or whether this interface could be grown. Other faces, endings or oxygen contents can give very different values."], "caution": "Some of these results are doubtful; see the notes after them.", "substrate": {"formula": "MgO", "space_group": "Fm-3m", "lattice_lengths_A": [4.185, 4.185, 4.185], "face": "(100)", "cells_in_the_ending": 1, "outer_planes_before_relaxing": "MgO, MgO at 2.1 Å", "on_the_relaxed_bare_face": "each element's outermost atom lies at a depth of 0.0 Å for O and 0.0 Å for Mg", "hse06_gap_eV": 6.69, "r2scan_rvv10_gap_without_spin_orbit_coupling_eV": 5.78, "spin_orbit_coupling_included": false, "bare_ionisation_energy_eV": 6.3, "bare_electron_affinity_eV": -0.39}, "film": {"formula": "YSb", "space_group": "Fm-3m", "lattice_lengths_A": [6.192, 6.192, 6.192], "face": "(100)", "cells_in_the_ending": 1, "outer_planes_before_relaxing": "YSb, YSb at 3.1 Å", "on_the_relaxed_bare_face": "each element's outermost atom lies at a depth of 0.0 Å for Sb and 0.2 Å for Y", "note": "The lattice lengths are the unstrained crystal's, and the bare levels the strained film's.", "bare_work_function_eV": 4.07}, "fit": "4 cells of YSb(100) on 9 of MgO(100), with [01-1] along [011], in 78.8 Å² and 194 atoms; the film is strained by +1.4% and +1.4% in the plane and −0.1% along its normal", "values": {"electron_barrier_eV": 3.41, "hole_barrier_eV": 3.29, "work_of_separation_J_per_m2": 0.51, "shortest_distance_across_A": 2.26, "interface_dipole_eV": 1.06}, "standard_errors": {}, "definitions": {"electron_barrier_eV": "The substrate's conduction edge less the Fermi level.", "hole_barrier_eV": "The Fermi level less the substrate's valence edge.", "work_of_separation_J_per_m2": "The energy to part the interface into two relaxed slabs, with the film still strained.", "shortest_distance_across_A": "The shortest distance between an atom of the substrate and one of the film.", "interface_dipole_eV": "How far joining raises the film's levels against the substrate's, from where a common vacuum level puts them."}, "search": ["the learned potential PET-MAD, with D3's dispersion, relaxed 32 placings, and has a work of separation of 0.59 J/m² for this one", "MgO ends, before relaxing and in one cell of its face, in MgO, MgO at 2.1 Å", "YSb ends, before relaxing and in one cell of its face, in YSb, YSb at 3.1 Å"], "other_endings": [], "bonding": "shortest distance across 2.26 Å (Y–O, the film's atom first); contacts within 1.17 times their covalent radii and 0.7 Å of both atoms' shortest: Y–O 1.3 per nm² at 2.26 Å, Sb–Mg 5.1 per nm² at 3.17–3.25 Å, Y–Mg 6.3 per nm² at 3.63–3.77 Å", "structure": {"cell_A": [[8.877, 0.0, 0.0], [0.0, 8.877, 0.0], [0.0, 0.0, 43.2]], "symbols": "Mg O Mg O Mg O Mg O Mg O Mg O Mg O Mg O Mg O Mg O Mg O Mg O Mg O Mg O Mg O Mg O Mg O Mg O Mg O Mg O Mg O Mg O Mg O Mg O Mg O Mg O Mg O Mg O Mg O Mg O Mg O Mg O Mg O Mg O Mg O Mg O Mg O Mg O Mg O Mg O Mg O Mg O Mg O Mg O Mg O Mg O Mg O Mg O Mg O Mg O Mg O Mg O Mg O Mg O Mg O Mg O Mg O Mg O Mg O Mg O Mg O Mg O Mg O Mg O Mg O Mg O Mg O Mg O Mg O Mg O Mg O Mg O Mg O Mg O Mg O Mg O Mg O Mg O Mg O Mg O Mg O Y Sb Y Sb Y Sb Y Sb Y Sb Y Sb Y Sb Y Sb Y Sb Y Sb Y Sb Y Sb Y Sb Y Sb Y Sb Y Sb", "substrate_atoms": 162, "positions_from_the_learned_potential_A": [[8.87, 8.88, 6.96], [1.48, 1.48, 6.94], [1.48, 1.48, 9.05], [8.87, 8.88, 9.07], [2.96, 2.96, 11.14], [1.48, 1.48, 11.16], [1.48, 1.48, 13.24], [0.0, 2.96, 13.24], [0.0, 0.0, 15.33], [1.48, 1.48, 15.33], [1.48, 1.48, 17.43], [2.96, 0.0, 17.43], [8.88, 0.0, 19.53], [1.47, 1.48, 19.51], [1.47, 1.48, 21.65], [8.85, 0.02, 21.64], [0.06, 8.82, 23.85], [1.5, 1.48, 23.72], [8.87, 2.96, 6.96], [1.48, 4.44, 6.94], [1.48, 4.44, 9.05], [8.87, 2.96, 9.07], [2.96, 5.92, 11.14], [1.48, 4.44, 11.16], [1.48, 4.44, 13.24], [0.0, 5.92, 13.24], [0.0, 2.96, 15.33], [1.48, 4.44, 15.33], [1.48, 4.44, 17.43], [2.96, 2.96, 17.43], [8.88, 2.96, 19.53], [1.47, 4.43, 19.5], [1.47, 4.43, 21.59], [8.85, 2.93, 21.65], [0.06, 3.01, 23.86], [1.51, 4.47, 23.62], [8.87, 5.92, 6.96], [1.48, 7.4, 6.94], [1.48, 7.4, 9.05], [8.87, 5.92, 9.07], [2.96, 8.88, 11.14], [1.48, 7.4, 11.16], [1.48, 7.4, 13.24], [0.0, 8.88, 13.24], [0.0, 5.92, 15.33], [1.48, 7.4, 15.33], [1.48, 7.4, 17.43], [2.96, 5.92, 17.43], [8.87, 5.92, 19.53], [1.47, 7.41, 19.5], [1.47, 7.41, 21.58], [8.87, 5.92, 21.58], [0.03, 5.92, 23.67], [1.51, 7.37, 23.61], [2.96, 8.88, 6.96], [4.44, 1.48, 6.94], [4.44, 1.48, 9.05], [2.96, 8.88, 9.07], [5.92, 2.96, 11.14], [4.44, 1.48, 11.16], [4.44, 1.48, 13.24], [2.96, 2.96, 13.24], [2.96, 0.0, 15.33], [4.44, 1.48, 15.33], [4.44, 1.48, 17.43], [5.92, 8.88, 17.43], [2.96, 0.01, 19.53], [4.45, 1.48, 19.52], [4.45, 1.48, 21.66], [2.97, 0.01, 21.59], [2.95, 8.85, 23.69], [4.42, 1.48, 23.77], [2.96, 2.96, 6.96], [4.44, 4.44, 6.94], [4.44, 4.44, 9.05], [2.96, 2.96, 9.07], [5.92, 5.92, 11.14], [4.44, 4.44, 11.16], [4.44, 4.44, 13.24], [2.96, 5.92, 13.24], [2.96, 2.96, 15.33], [4.44, 4.44, 15.33], [4.44, 4.44, 17.43], [5.92, 2.96, 17.43], [2.96, 2.95, 19.53], [4.45, 4.43, 19.51], [4.45, 4.43, 21.6], [2.96, 2.95, 21.59], [2.95, 2.99, 23.7], [4.41, 4.47, 23.65], [2.96, 5.92, 6.96], [4.44, 7.4, 6.94], [4.44, 7.4, 9.05], [2.96, 5.92, 9.07], [5.92, 8.88, 11.14], [4.44, 7.4, 11.16], [4.44, 7.4, 13.24], [2.96, 8.88, 13.24], [2.96, 5.92, 15.33], [4.44, 7.4, 15.33], [4.44, 7.4, 17.43], [5.92, 5.92, 17.43], [2.96, 5.92, 19.51], [4.45, 7.41, 19.51], [4.45, 7.41, 21.6], [2.96, 5.92, 21.53], [2.95, 5.92, 23.57], [4.41, 7.37, 23.64], [5.92, 8.88, 6.96], [7.4, 1.48, 6.94], [7.4, 1.48, 9.05], [5.92, 8.88, 9.07], [8.88, 2.96, 11.14], [7.4, 1.48, 11.16], [7.4, 1.48, 13.24], [5.92, 2.96, 13.24], [5.92, 0.0, 15.33], [7.4, 1.48, 15.33], [7.4, 1.48, 17.43], [8.88, 0.0, 17.43], [5.92, 8.88, 19.53], [7.4, 1.48, 19.51], [7.4, 1.48, 21.57], [5.94, 0.03, 21.66], [5.87, 8.82, 23.9], [7.43, 1.47, 24.34], [5.92, 2.96, 6.96], [7.4, 4.44, 6.94], [7.4, 4.44, 9.05], [5.92, 2.96, 9.07], [8.88, 5.92, 11.14], [7.4, 4.44, 11.16], [7.4, 4.44, 13.24], [5.92, 5.92, 13.24], [5.92, 2.96, 15.33], [7.4, 4.44, 15.33], [7.4, 4.44, 17.43], [8.88, 2.96, 17.43], [5.92, 2.96, 19.53], [7.4, 4.43, 19.52], [7.4, 4.43, 21.66], [5.95, 2.93, 21.66], [5.87, 3.01, 23.9], [7.41, 4.46, 23.74], [5.92, 5.92, 6.96], [7.4, 7.4, 6.94], [7.4, 7.4, 9.05], [5.92, 5.92, 9.07], [8.88, 8.88, 11.14], [7.4, 7.4, 11.16], [7.4, 7.4, 13.24], [5.92, 8.88, 13.24], [5.92, 5.92, 15.33], [7.4, 7.4, 15.33], [7.4, 7.4, 17.43], [8.88, 5.92, 17.43], [5.93, 5.92, 19.53], [7.4, 7.41, 19.51], [7.4, 7.41, 21.65], [5.93, 5.92, 21.59], [5.9, 5.92, 23.71], [7.41, 7.38, 23.73], [5.34, 3.66, 36.02], [3.13, 5.88, 36.26], [3.13, 5.88, 33.12], [5.35, 3.66, 33.04], [5.38, 3.64, 29.97], [3.12, 5.89, 30.08], [3.12, 5.89, 27.17], [5.33, 3.69, 26.87], [0.9, 3.66, 36.02], [7.56, 5.88, 36.26], [7.57, 5.88, 33.12], [0.91, 3.66, 33.04], [0.87, 3.63, 29.96], [7.57, 5.89, 30.06], [7.57, 5.89, 27.1], [0.91, 3.67, 26.84], [5.34, 8.1, 36.02], [3.13, 1.44, 36.26], [3.13, 1.44, 33.12], [5.35, 8.1, 33.04], [5.38, 8.14, 29.97], [3.12, 1.45, 30.06], [3.14, 1.45, 27.1], [5.33, 8.09, 26.87], [0.9, 8.1, 36.02], [7.56, 1.44, 36.26], [7.57, 1.44, 33.12], [0.91, 8.1, 33.04], [0.88, 8.15, 29.96], [7.56, 1.45, 29.96], [7.53, 1.46, 26.65], [0.91, 8.11, 26.84]], "relaxed_positions_A": [[8.87, 8.88, 6.96], [1.48, 1.48, 6.94], [1.48, 1.48, 9.05], [8.87, 8.88, 9.07], [2.96, 2.96, 11.14], [1.48, 1.48, 11.16], [1.48, 1.48, 13.24], [0.0, 2.96, 13.24], [0.0, 0.0, 15.33], [1.48, 1.48, 15.33], [1.48, 1.48, 17.43], [2.96, 0.0, 17.43], [8.88, -0.0, 19.53], [1.47, 1.48, 19.53], [1.47, 1.48, 21.66], [8.85, 0.03, 21.67], [0.06, 8.82, 23.84], [1.5, 1.48, 23.75], [8.87, 2.96, 6.96], [1.48, 4.44, 6.94], [1.48, 4.44, 9.05], [8.87, 2.96, 9.07], [2.96, 5.92, 11.14], [1.48, 4.44, 11.16], [1.48, 4.44, 13.24], [0.0, 5.92, 13.24], [0.0, 2.96, 15.33], [1.48, 4.44, 15.33], [1.48, 4.44, 17.43], [2.96, 2.96, 17.43], [8.88, 2.96, 19.53], [1.47, 4.43, 19.52], [1.47, 4.43, 21.6], [8.85, 2.93, 21.68], [0.06, 3.02, 23.85], [1.5, 4.47, 23.64], [8.87, 5.92, 6.96], [1.48, 7.4, 6.94], [1.48, 7.4, 9.05], [8.87, 5.92, 9.07], [2.96, 8.88, 11.14], [1.48, 7.4, 11.16], [1.48, 7.4, 13.24], [0.0, 8.88, 13.24], [0.0, 5.92, 15.33], [1.48, 7.4, 15.33], [1.48, 7.4, 17.43], [2.96, 5.92, 17.43], [8.87, 5.92, 19.53], [1.47, 7.41, 19.52], [1.47, 7.4, 21.6], [8.87, 5.92, 21.6], [0.04, 5.92, 23.68], [1.5, 7.37, 23.64], [2.96, 8.88, 6.96], [4.44, 1.48, 6.94], [4.44, 1.48, 9.05], [2.96, 8.88, 9.07], [5.92, 2.96, 11.14], [4.44, 1.48, 11.16], [4.44, 1.48, 13.24], [2.96, 2.96, 13.24], [2.96, 0.0, 15.33], [4.44, 1.48, 15.33], [4.44, 1.48, 17.43], [5.92, 8.88, 17.43], [2.96, 0.01, 19.53], [4.45, 1.48, 19.53], [4.45, 1.48, 21.67], [2.96, 0.01, 21.61], [2.95, 8.84, 23.69], [4.41, 1.48, 23.81], [2.96, 2.96, 6.96], [4.44, 4.44, 6.94], [4.44, 4.44, 9.05], [2.96, 2.96, 9.07], [5.92, 5.92, 11.14], [4.44, 4.44, 11.16], [4.44, 4.44, 13.24], [2.96, 5.92, 13.24], [2.96, 2.96, 15.33], [4.44, 4.44, 15.33], [4.44, 4.44, 17.43], [5.92, 2.96, 17.43], [2.96, 2.95, 19.53], [4.45, 4.43, 19.52], [4.45, 4.43, 21.62], [2.96, 2.95, 21.61], [2.95, 2.99, 23.7], [4.41, 4.47, 23.67], [2.96, 5.92, 6.96], [4.44, 7.4, 6.94], [4.44, 7.4, 9.05], [2.96, 5.92, 9.07], [5.92, 8.88, 11.14], [4.44, 7.4, 11.16], [4.44, 7.4, 13.24], [2.96, 8.88, 13.24], [2.96, 5.92, 15.33], [4.44, 7.4, 15.33], [4.44, 7.4, 17.43], [5.92, 5.92, 17.43], [2.96, 5.92, 19.52], [4.45, 7.41, 19.52], [4.45, 7.4, 21.61], [2.96, 5.92, 21.55], [2.95, 5.92, 23.58], [4.41, 7.37, 23.67], [5.92, 8.88, 6.96], [7.4, 1.48, 6.94], [7.4, 1.48, 9.05], [5.92, 8.88, 9.07], [8.88, 2.96, 11.14], [7.4, 1.48, 11.16], [7.4, 1.48, 13.24], [5.92, 2.96, 13.24], [5.92, 0.0, 15.33], [7.4, 1.48, 15.33], [7.4, 1.48, 17.43], [8.88, 0.0, 17.43], [5.92, 8.88, 19.53], [7.4, 1.48, 19.52], [7.4, 1.48, 21.57], [5.95, 0.03, 21.69], [5.87, 8.82, 23.89], [7.43, 1.47, 24.39], [5.92, 2.96, 6.96], [7.4, 4.44, 6.94], [7.4, 4.44, 9.05], [5.92, 2.96, 9.07], [8.88, 5.92, 11.14], [7.4, 4.44, 11.16], [7.4, 4.44, 13.24], [5.92, 5.92, 13.24], [5.92, 2.96, 15.33], [7.4, 4.44, 15.33], [7.4, 4.44, 17.43], [8.88, 2.96, 17.43], [5.92, 2.96, 19.53], [7.4, 4.43, 19.53], [7.4, 4.43, 21.67], [5.95, 2.93, 21.69], [5.86, 3.02, 23.89], [7.4, 4.46, 23.78], [5.92, 5.92, 6.96], [7.4, 7.4, 6.94], [7.4, 7.4, 9.05], [5.92, 5.92, 9.07], [8.88, 8.88, 11.14], [7.4, 7.4, 11.16], [7.4, 7.4, 13.24], [5.92, 8.88, 13.24], [5.92, 5.92, 15.33], [7.4, 7.4, 15.33], [7.4, 7.4, 17.43], [8.88, 5.92, 17.43], [5.93, 5.92, 19.53], [7.4, 7.41, 19.53], [7.4, 7.41, 21.66], [5.93, 5.92, 21.61], [5.89, 5.92, 23.71], [7.4, 7.38, 23.77], [5.33, 3.67, 36.11], [3.11, 5.89, 36.34], [3.12, 5.89, 33.2], [5.33, 3.67, 33.12], [5.36, 3.64, 30.05], [3.11, 5.89, 30.15], [3.11, 5.89, 27.2], [5.31, 3.69, 26.94], [0.89, 3.67, 36.11], [7.55, 5.89, 36.34], [7.55, 5.89, 33.2], [0.89, 3.67, 33.12], [0.87, 3.64, 30.04], [7.55, 5.89, 30.1], [7.55, 5.89, 27.1], [0.91, 3.68, 26.91], [5.33, 8.11, 36.11], [3.11, 1.45, 36.34], [3.12, 1.45, 33.2], [5.33, 8.11, 33.12], [5.36, 8.14, 30.04], [3.11, 1.45, 30.1], [3.12, 1.45, 27.09], [5.32, 8.09, 26.93], [0.89, 8.11, 36.11], [7.55, 1.45, 36.34], [7.55, 1.45, 33.2], [0.89, 8.11, 33.12], [0.86, 8.14, 30.04], [7.55, 1.45, 30.04], [7.52, 1.46, 26.65], [0.9, 8.1, 26.9]], "largest_force_eV_per_A": 0.012}, "notes_on_the_results": {"warnings": ["YSb has few states at its Fermi level, which its faces, strain or doping can therefore move, and it's calculated without spin–orbit coupling."]}, "run_times": ["structure search with the learned potential PET-MAD and D3 (194 atoms): 220 s on 16 vCPUs (AMD EPYC).", "r²SCAN+rVV10 potentials and edges of a bulk crystal in our DFT code (2 atoms): 6 s on 16 vCPUs (Intel Xeon).", "HSE06 band edges of a bulk crystal in our DFT code (2 atoms): 4 s on 16 vCPUs (AMD EPYC).", "r²SCAN+rVV10 relaxation of a slab in our DFT code, 3 runs (32 to 194 atoms): 42 to 627 s each on 16 vCPUs (AMD EPYC, Intel Xeon).", "r²SCAN+rVV10 single point of a slab in our DFT code, 2 runs (162 to 194 atoms): 424 to 564 s each on 60 vCPUs (AMD EPYC, Intel Xeon).", "r²SCAN+rVV10 single point of a slab in our DFT code (32 atoms): 150 s on 16 vCPUs (AMD EPYC)."]}